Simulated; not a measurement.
{"formula": "Cu3F8", "space_group": "P2_1/c", "property": "orbital make-up of the electronic states", "method": {"name": "r²SCAN, with Löwdin's projections of the states", "program": "our DFT code", "known_error": "In our tests on 61 crystals, our DFT code and VASP agreed within 0.05 eV on a centre and 1 point on a share nine times in ten, but another choice of orbitals often changes a share by 10 to 60% of itself, and typically moves a centre by 0.1 eV, or by 0.3 for an early metal's d and 0.7 for a metal's p."}, "notes": ["Our DFT code projects the states on free atoms' orbitals, made orthogonal by Löwdin's method, and our own script averages over energy, so counts and shares are approximate.", "A shell's centre is the mean energy of the middle 80% of its filled states, over all its element's atoms, and its marks are the means around their 10% and 90% points. Its count includes its share of the bonds, so a formally empty shell has one too.", "What a shell has below the lowest energy that is counted, as in the 2s bands of N, O and F, is left out, so its count can be short.", "Energies are from the valence-band top, and states are counted down to −12 eV. A shell may have gaps between its marks, so its centre is a mean and needn't be a level. Weight in a distant band can pull a mark far out, and the centre too.", "The shares of the highest filled and the lowest empty state are means over any states that are degenerate with them. Those within 0.3 eV can differ, since a flatter band nearby can outweigh that state.", "The rest of the states lies in shells that aren't named, such as most elements' outer s, or in no orbital, as between the atoms. Most metals' empty p shells aren't projected on, so their neighbours' counts and shares take in part of that weight.", "The remaining notes are on the crystal's structure and ground state.", "r²SCAN can choose the wrong magnetic order, or give one to a crystal that really has none."], "caution": "The crystal's structure or ground state is in some doubt; see the notes after the results.", "values": {"filled_shells": {"Cu 3d": {"electrons_per_atom": 8.8, "centre_eV": -3.16, "lower_mark_eV": -6.0, "upper_mark_eV": -0.6}, "F 2p": {"electrons_per_atom": 5.6, "centre_eV": -3.27, "lower_mark_eV": -5.7, "upper_mark_eV": -1.3}}, "shares_within_0.3_eV_of_the_valence_band_top_percent": {"Cu 3d": 68, "F 2p": 28, "the rest": 4}, "shares_within_0.3_eV_of_the_conduction_band_bottom_percent": {"Cu 3d": 60, "F 2p": 36, "the rest": 3}, "shares_of_the_highest_filled_state_percent": {"Cu 3d": 74, "F 2p": 22, "the rest": 4}, "shares_of_the_lowest_empty_state_percent": {"Cu 3d": 62, "F 2p": 34, "the rest": 4}, "other_spins_edge_below_the_valence_band_top_eV": 0.23, "other_spins_edge_above_the_conduction_band_bottom_eV": 1.3, "top_and_bottom_have_opposite_spins": true}, "structure": {"cell": {"a": 5.009, "b": 11.228, "c": 5.084, "beta": 115.96}, "sites": [["Cu", "2a", 0, 0, 0], ["Cu", "4e", 0.373, 0.1853, 0.6144], ["F", "4e", -0.1009, 0.5783, 0.1497], ["F", "4e", 0.1599, 0.1843, 0.851], ["F", "4e", 0.405, 0.6975, 0.1051], ["F", "4e", 0.6205, 0.0642, 0.8473]], "relaxed_in": "r²SCAN", "starting_structure": "a guess, made by putting other elements into another crystal's structure, and relaxing or resizing it with learned potentials"}, "ground_state": {"method": "r²SCAN", "program": "our DFT code", "energy_above_hull_meV_per_atom": 20, "magnetic_order": "ferrimagnetic"}, "notes_on_the_results": {"notes": ["The remaining notes are on the crystal's structure and ground state.", "The crystal's relaxation moved far from the starting structure.", "Without a U, the gap in r²SCAN of a compound with moments on an open d shell can be several times too narrow."]}, "run_times": {"this_property": ["Our DFT code, r²SCAN single point with density of states (22 atoms, 147 k-points, 720-point k-mesh for the density of states, spin-polarised): 1.8 min on 16 vCPUs (AMD EPYC)."]}}